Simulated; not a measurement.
{"material": "Pna2₁ CdP₂(110) on Pca2₁ HfO₂(210)", "family": "junctions of semiconductors and insulators", "design": {"substrate": "HfO2 Pca2_1", "film": "CdP2", "fit": 1}, "method": "One abrupt interface between two stoichiometric slabs in vacuum, at 0 K, with the film strained to the substrate. Indices are on the axes of each space group's standard setting. Each crystal was relaxed beforehand in r²SCAN+rVV10 in VASP. The learned potential PET-MAD ranked its faces and endings, and with D3 chose the arrangement, and but for magnetic metals and some other magnets set the film's thinning and inner displacements and each slab's far face, which DFT holds as they are. r²SCAN+rVV10 in our DFT code (PAW, 480 eV, dipole correction) relaxed up to 6 Å on each side of the interface, and the same atoms of each slab alone, for up to three pairs of endings. The values are those of the pair with the highest work of separation less the cost of its two cuts, which is the potential's less what the bare slabs gain in DFT. Band edges are those of the unstrained bulk crystals in HSE06, plus any spin–orbit shift from r²SCAN in VASP, lined up by the atoms' potentials in each slab's middle, and followed to the interface along any field there.", "check_against_measurements": {"summary": "The valence offsets were compared with published measurements on 103 pairs, whatever face was measured, and the conduction offsets on 40, many of them derived from measured gaps. They were 0.91 and 0.93 eV off (root mean square). Half of the valence offsets were within 0.38 eV, but 19 missed by over 1 eV, and the worst by 3.9 eV. Sorted afterwards, those with a face that is said to be made neutral by a partly filled plane, or with a warning of a field, did no better than predicting no change, and those with a gap of over 6 eV were about 1.2 eV off. The work and the dipole are unchecked. About a fifth of the library was added after this comparison: most of its magnets, ordered alloys and semimetals, every crystal of over 24 atoms, and those with Pr, Nd or a noble gas.", "properties": {"valence offset": {"bar": "missed, with a mean error in a change of 0.92 eV, against a bar of 0.35 and 1.76 for predicting no change", "least_change_taken_as_resolved": "0.95 eV"}, "conduction offset": {"bar": "missed, with a mean error in a change of 0.70 eV, against a bar of 0.35 and 1.42 for predicting no change", "least_change_taken_as_resolved": "0.95 eV"}}}, "warnings": ["Nothing tests how far the two crystals would react in time, or whether this interface could be grown. Other faces, endings or oxygen contents can give very different values."], "caution": "Some of these results are doubtful; see the notes after them.", "substrate": {"formula": "HfO2", "space_group": "Pca2_1", "lattice_lengths_A": [5.223, 5.015, 5.037], "face": "(210)", "cells_in_the_ending": 1, "outer_planes_before_relaxing": "HfO, HfO at 0.3 Å, O₃ at 0.7 Å, O₂ at 1.1 Å", "on_the_relaxed_bare_face": "each element's outermost atom lies at a depth of 0.0 Å for O and 0.7 Å for Hf", "hse06_gap_eV": 6.04, "r2scan_rvv10_gap_without_spin_orbit_coupling_eV": 4.95, "spin_orbit_coupling_included": true, "bare_ionisation_energy_eV": 7.77, "bare_electron_affinity_eV": 1.72}, "film": {"formula": "CdP2", "space_group": "Pna2_1", "lattice_lengths_A": [9.919, 5.402, 5.17], "face": "(110)", "cells_in_the_ending": 1, "outer_planes_before_relaxing": "Cd, CdP₂ at 1.0 Å, P at 1.3 Å, P at 1.8 Å", "on_the_relaxed_bare_face": "each element's outermost atom lies at a depth of 0.0 Å for P and 0.1 Å for Cd", "note": "The lattice lengths are the unstrained crystal's, and the bare levels the strained film's.", "hse06_gap_eV": 2.12, "r2scan_rvv10_gap_without_spin_orbit_coupling_eV": 1.6, "spin_orbit_coupling_included": true, "bare_ionisation_energy_eV": 5.15, "bare_electron_affinity_eV": 3.03}, "fit": "1 cell of CdP₂(110) on 1 of HfO₂(210), with [001] along [001], in 57.0 Å² and 144 atoms; the film is strained by +0.1% and −2.6% in the plane and +1.3% along its normal", "values": {"valence_offset_eV": 3.18, "conduction_offset_eV": -0.75, "work_of_separation_J_per_m2": 1.11, "shortest_distance_across_A": 2.16, "interface_dipole_eV": 0.56, "alignment": "straddling (type I), with the lower conduction edge in CdP₂ and the higher valence edge in CdP₂"}, "standard_errors": {}, "definitions": {"valence_offset_eV": "The film's valence edge less the substrate's.", "conduction_offset_eV": "The film's conduction edge less the substrate's.", "work_of_separation_J_per_m2": "The energy to part the interface into two relaxed slabs, with the film still strained.", "shortest_distance_across_A": "The shortest distance between an atom of the substrate and one of the film.", "interface_dipole_eV": "How far joining raises the film's levels against the substrate's, from where a common vacuum level puts them."}, "search": ["the learned potential PET-MAD, with D3's dispersion, relaxed 32 placings, and has a work of separation of 1.25 J/m² for this one", "HfO₂ ends, before relaxing and in one cell of its face, in HfO, HfO at 0.3 Å, O₃ at 0.7 Å, O₂ at 1.1 Å", "CdP₂ ends, before relaxing and in one cell of its face, in Cd, CdP₂ at 1.0 Å, P at 1.3 Å, P at 1.8 Å"], "other_endings": [], "bonding": "shortest distance across 2.16 Å (Cd–O, the film's atom first); contacts within 1.17 times their covalent radii and 0.7 Å of both atoms' shortest: Cd–O 5.3 per nm² at 2.16–2.42 Å, P–Hf 3.5 per nm² at 2.62–2.66 Å", "structure": {"cell_A": [[5.037, 0.0, 0.0], [0.0, 11.308, 0.0], [0.0, 0.0, 50.4]], "symbols": "O Hf Hf O O O O O O Hf Hf O O Hf Hf O O O O O O Hf Hf O O Hf Hf O O O O O O Hf Hf O O Hf Hf O O O O O O Hf Hf O O Hf Hf O O O O O O Hf Hf O O Hf Hf O O O O O O Hf Hf O O Hf Hf O O O O O O Hf Hf O O Hf Hf O O O O O O Hf Hf O Cd Cd P P P P P P P P Cd Cd Cd Cd P P P P P P P P Cd Cd Cd Cd P P P P P P P P Cd Cd Cd Cd P P P P P P P P Cd Cd", "substrate_atoms": 96, "positions_from_the_learned_potential_A": [[0.89, 6.33, 6.82], [2.06, 5.0, 7.64], [0.14, 10.59, 7.49], [1.14, 0.82, 6.81], [1.35, 8.99, 7.6], [3.92, 8.88, 7.76], [0.92, 3.38, 7.78], [3.43, 3.36, 7.86], [3.42, 0.03, 8.17], [2.26, 1.74, 8.21], [0.12, 7.4, 8.32], [3.45, 6.15, 8.53], [0.9, 10.84, 9.29], [2.62, 9.5, 9.19], [4.83, 3.63, 9.48], [0.98, 5.5, 9.34], [1.15, 2.04, 9.91], [3.68, 1.97, 10.1], [1.32, 8.01, 10.03], [3.85, 7.97, 10.22], [3.19, 4.41, 10.52], [2.59, 6.34, 10.55], [4.98, 0.49, 10.88], [3.27, 10.61, 10.83], [0.64, 3.85, 11.54], [2.44, 2.75, 11.61], [0.01, 8.21, 11.9], [0.72, 10.09, 11.9], [1.26, 6.49, 12.21], [3.78, 6.42, 12.35], [1.26, 1.2, 12.4], [3.78, 1.12, 12.54], [3.21, 8.82, 12.82], [2.52, 10.73, 12.84], [0.0, 4.92, 13.15], [3.21, 3.81, 13.15], [0.69, 8.25, 13.91], [2.52, 7.14, 13.92], [0.0, 1.33, 14.22], [0.69, 3.24, 14.25], [1.26, 10.94, 14.53], [3.78, 10.86, 14.67], [1.26, 5.64, 14.71], [3.78, 5.57, 14.86], [3.21, 1.96, 15.14], [2.52, 3.87, 15.16], [0.0, 9.37, 15.46], [3.21, 8.26, 15.47], [0.69, 1.39, 16.23], [2.52, 0.28, 16.24], [0.0, 5.78, 16.54], [0.69, 7.69, 16.56], [1.26, 4.08, 16.84], [3.78, 4.0, 16.98], [1.26, 10.09, 17.03], [3.78, 10.02, 17.17], [3.21, 6.41, 17.45], [2.52, 8.32, 17.48], [0.0, 2.51, 17.78], [3.21, 1.4, 17.79], [0.69, 5.84, 18.55], [2.52, 4.73, 18.55], [0.0, 10.23, 18.86], [0.69, 0.83, 18.88], [1.26, 8.53, 19.16], [3.78, 8.45, 19.3], [1.26, 3.23, 19.35], [3.78, 3.15, 19.54], [3.27, 10.87, 19.85], [2.52, 1.44, 19.78], [4.98, 6.92, 20.05], [3.17, 5.77, 20.16], [0.81, 10.36, 20.89], [2.5, 9.18, 20.85], [0.04, 3.32, 21.16], [0.67, 5.24, 21.21], [1.33, 1.73, 21.5], [3.84, 1.61, 21.65], [1.17, 7.68, 21.58], [3.67, 7.56, 21.74], [3.44, 4.12, 22.4], [2.35, 5.96, 22.15], [0.08, 0.14, 22.49], [3.56, 9.98, 22.5], [0.84, 3.48, 23.26], [2.6, 2.25, 23.28], [4.82, 7.99, 23.35], [1.01, 9.58, 23.6], [0.93, 6.36, 23.86], [3.45, 6.28, 23.91], [1.4, 0.74, 23.89], [3.86, 0.72, 24.07], [3.7, 8.72, 24.89], [2.67, 10.44, 24.4], [4.58, 4.65, 24.23], [3.2, 3.35, 24.92], [4.16, 10.33, 43.57], [4.0, 4.47, 43.06], [2.28, 2.59, 43.59], [0.14, 8.11, 43.52], [3.36, 6.85, 43.31], [3.28, 1.01, 42.51], [0.92, 3.27, 41.97], [0.94, 8.55, 41.52], [2.54, 7.05, 41.32], [4.92, 1.57, 41.14], [1.59, 10.95, 41.05], [1.7, 4.88, 40.16], [4.25, 8.04, 39.67], [4.21, 1.85, 38.69], [2.44, 11.27, 38.64], [4.95, 5.79, 38.56], [3.43, 4.22, 38.35], [3.45, 9.57, 37.8], [0.93, 0.67, 37.21], [0.91, 6.02, 36.66], [2.43, 4.45, 36.45], [4.95, 10.28, 36.37], [1.69, 8.4, 36.31], [1.68, 2.22, 35.35], [4.2, 5.44, 34.86], [4.21, 10.57, 33.89], [2.44, 8.69, 33.83], [4.95, 3.21, 33.75], [3.43, 1.63, 33.54], [3.45, 6.98, 32.99], [0.93, 9.39, 32.41], [0.91, 3.44, 31.85], [2.43, 1.86, 31.65], [4.95, 7.69, 31.56], [1.69, 5.81, 31.51], [1.64, 10.94, 30.53], [4.22, 2.78, 30.09], [4.24, 8.06, 29.04], [2.56, 6.09, 29.07], [4.89, 0.61, 28.94], [3.33, 10.37, 28.71], [3.55, 4.35, 28.27], [1.0, 6.72, 27.62], [0.69, 0.78, 26.97], [2.04, 10.41, 26.97], [0.05, 4.95, 26.84], [1.93, 2.98, 26.84], [2.35, 7.2, 25.64]], "relaxed_positions_A": [[0.89, 6.33, 6.82], [2.06, 5.0, 7.64], [0.14, 10.59, 7.49], [1.14, 0.82, 6.81], [1.35, 8.99, 7.6], [3.92, 8.88, 7.76], [0.92, 3.38, 7.78], [3.43, 3.36, 7.86], [3.42, 0.03, 8.17], [2.26, 1.74, 8.21], [0.12, 7.4, 8.32], [3.45, 6.15, 8.53], [0.9, 10.84, 9.29], [2.62, 9.5, 9.19], [4.83, 3.63, 9.48], [0.98, 5.5, 9.34], [1.15, 2.04, 9.91], [3.68, 1.97, 10.1], [1.32, 8.01, 10.03], [3.85, 7.97, 10.22], [3.19, 4.41, 10.52], [2.59, 6.34, 10.55], [4.98, 0.49, 10.88], [3.27, 10.61, 10.83], [0.64, 3.85, 11.54], [2.44, 2.75, 11.61], [0.01, 8.21, 11.9], [0.72, 10.09, 11.9], [1.26, 6.49, 12.21], [3.78, 6.42, 12.35], [1.26, 1.2, 12.4], [3.78, 1.12, 12.54], [3.21, 8.82, 12.82], [2.52, 10.73, 12.84], [0.0, 4.92, 13.15], [3.21, 3.81, 13.15], [0.69, 8.25, 13.91], [2.52, 7.14, 13.92], [0.0, 1.33, 14.22], [0.69, 3.24, 14.25], [1.26, 10.94, 14.53], [3.78, 10.86, 14.67], [1.26, 5.64, 14.71], [3.78, 5.57, 14.86], [3.21, 1.96, 15.14], [2.52, 3.87, 15.16], [0.0, 9.37, 15.46], [3.21, 8.26, 15.47], [0.69, 1.39, 16.23], [2.52, 0.28, 16.24], [0.0, 5.78, 16.54], [0.69, 7.69, 16.56], [1.26, 4.08, 16.84], [3.78, 4.0, 16.98], [1.26, 10.09, 17.03], [3.78, 10.02, 17.17], [3.21, 6.41, 17.45], [2.52, 8.32, 17.48], [0.0, 2.51, 17.78], [3.21, 1.4, 17.79], [0.69, 5.84, 18.55], [2.52, 4.73, 18.55], [0.0, 10.23, 18.86], [0.69, 0.83, 18.88], [1.26, 8.53, 19.16], [3.78, 8.45, 19.3], [1.26, 3.23, 19.35], [3.78, 3.15, 19.52], [3.26, 10.86, 19.82], [2.53, 1.45, 19.81], [4.98, 6.91, 20.07], [3.16, 5.78, 20.14], [0.8, 10.36, 20.87], [2.5, 9.18, 20.87], [0.03, 3.33, 21.18], [0.66, 5.24, 21.19], [1.32, 1.73, 21.49], [3.83, 1.61, 21.63], [1.17, 7.69, 21.58], [3.67, 7.53, 21.75], [3.42, 4.13, 22.37], [2.34, 5.96, 22.18], [0.08, 0.13, 22.5], [3.56, 9.98, 22.48], [0.81, 3.48, 23.24], [2.6, 2.25, 23.3], [4.82, 7.99, 23.37], [1.01, 9.6, 23.56], [0.92, 6.35, 23.83], [3.44, 6.27, 23.92], [1.4, 0.75, 23.89], [3.85, 0.71, 24.05], [3.69, 8.73, 24.86], [2.65, 10.45, 24.43], [4.58, 4.66, 24.25], [3.2, 3.35, 24.9], [4.14, 10.28, 43.61], [3.99, 4.42, 43.1], [2.26, 2.54, 43.62], [0.12, 8.07, 43.56], [3.34, 6.8, 43.34], [3.26, 0.96, 42.54], [0.9, 3.22, 42.0], [0.93, 8.5, 41.55], [2.52, 7.01, 41.35], [4.9, 1.52, 41.18], [1.58, 10.91, 41.08], [1.69, 4.83, 40.2], [4.23, 7.99, 39.71], [4.2, 1.8, 38.72], [2.42, 11.23, 38.67], [4.94, 5.75, 38.59], [3.42, 4.17, 38.38], [3.43, 9.52, 37.83], [0.91, 0.62, 37.25], [0.9, 5.98, 36.69], [2.42, 4.4, 36.49], [4.94, 10.23, 36.4], [1.68, 8.35, 36.35], [1.67, 2.17, 35.38], [4.19, 5.39, 34.89], [4.2, 10.52, 33.92], [2.42, 8.64, 33.87], [4.94, 3.16, 33.79], [3.42, 1.59, 33.58], [3.43, 6.93, 33.03], [0.91, 9.34, 32.44], [0.9, 3.39, 31.89], [2.42, 1.82, 31.68], [4.94, 7.64, 31.6], [1.68, 5.77, 31.54], [1.6, 10.9, 30.55], [4.22, 2.71, 30.13], [4.23, 8.02, 29.1], [2.53, 6.04, 29.09], [4.85, 0.56, 28.94], [3.3, 10.31, 28.72], [3.53, 4.3, 28.3], [0.98, 6.69, 27.64], [0.64, 0.73, 26.95], [2.01, 10.36, 26.97], [0.03, 4.92, 26.85], [1.92, 2.9, 26.91], [2.41, 7.22, 25.73]], "largest_force_eV_per_A": 0.032}, "notes_on_the_results": {"warnings": ["The joined cell has rearranged, moving an atom of Cd in CdP₂ by 1.3 Å, and another search could end elsewhere.", "The crystals have begun to react or mix, and the values include that. These atoms have lost at least half of their shortest bonds to their own crystal, and are bonded to the other: 1 Cd of CdP₂ (from P to O)."]}, "run_times": ["structure search with the learned potential PET-MAD and D3 (144 atoms): 581 s on 16 vCPUs (AMD EPYC).", "r²SCAN+rVV10 potentials and edges of a bulk crystal in our DFT code, 2 runs (12 atoms): 7 to 10 s each on 16 vCPUs (AMD EPYC, Intel Xeon).", "HSE06 band edges of a bulk crystal in our DFT code, 2 runs (12 atoms): 11 to 13 s each on 16 vCPUs (AMD EPYC).", "r²SCAN+rVV10 relaxation of a slab in our DFT code, 3 runs (48 to 144 atoms): 131 to 1,318 s each on 16 vCPUs (AMD EPYC, Intel Xeon).", "r²SCAN+rVV10 single point of a slab in our DFT code, 3 runs (48 to 144 atoms): 24 to 253 s each on 16 vCPUs (AMD EPYC, Intel Xeon)."]}